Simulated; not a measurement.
{"series": "Adsorption of ZnEt2 on α-Al₂O₃(0001), beyond DFT", "what_changes": "how the surface is ended", "about": "These values are gathered from the members' own records, and the series may have further members that aren't given here. A pair of members is compared in the methods that have both. The methods disagree on it if two put it in opposite orders, each by more than any stated margin, and it's otherwise too close to tell if one is within that margin. Signs are counted likewise. A percentage is null where the mean size is within the margin. Agreement between methods doesn't show that they're right.", "quantities": [{"quantity": "adsorption energy, in eV", "methods_and_checks": ["Plane-wave PAW DFT, with one adsorbate in a periodic slab's cell. A learned potential proposed the poses, r²SCAN+rVV10 relaxed the best, and the other functionals took its lowest structure, which they relaxed again on metals and left as it was elsewhere, so another form may be lower in them. Each value is for the lowest structure found in which the adsorbate stays whole, counted from the clean slab and the free adsorbate, and is negative for binding. A member that reacted in every start, or in effect in its lowest structure, is missing. Reactions weren't searched for and no barrier was calculated, so a member with no remark on a lower product may be only metastable too. Members can also differ in their cell, as each one's coverage shows, and unlike surfaces in their slab's thickness and in how fully they're ended. The methods beyond DFT are single points on r²SCAN+rVV10's structures. The RPA takes the whole slab and PBEsol's orbitals, and rSE adds renormalised single excitations. A CCSD(T)-corrected value is RPA+rSE's on the slab, or failing that r²SCAN+rVV10's, plus CCSD(T)'s difference from it on a capped cluster."], "members": [{"member": "bare α-Al₂O₃(0001)", "note": "0.7 per nm²; Zn bonded to the surface's O at 1.95 Å; the search also met a lower product of a reaction, at -2.63 eV in r²SCAN+rVV10; in r²SCAN+rVV10 its class is unchecked against measurements; in RPA+rSE its class is unchecked against measurements", "RPA+rSE": -2.09, "RPA": -1.79, "r²SCAN+rVV10": -2.2, "rev-vdW-DF2": -1.74, "RPBE-D3": -1.83, "HSE06-D3": -2.33, "ωB97M-V": -2.17}, {"member": "fluorinated α-Al₂O₃(0001), with 15.3 bridging F per nm²", "note": "0.7 per nm²; no bond to the surface; in r²SCAN+rVV10 its class is unchecked against measurements; in RPA+rSE its class is unchecked against measurements", "RPA+rSE": -0.33, "RPA": -0.24, "r²SCAN+rVV10": -0.41, "rev-vdW-DF2": -0.34, "RPBE-D3": -0.44, "HSE06-D3": -0.51, "ωB97M-V": -0.43}, {"member": "hydroxylated α-Al₂O₃(0001), with 15.3 bridging OH per nm²", "note": "0.7 per nm²; Zn bonded to the surface's O at 2.16 Å; in r²SCAN+rVV10 its class is unchecked against measurements; in RPA+rSE its class is unchecked against measurements", "RPA+rSE": -0.83, "RPA": -0.56, "r²SCAN+rVV10": -0.88, "rev-vdW-DF2": -0.64, "RPBE-D3": -0.87, "HSE06-D3": -0.95, "ωB97M-V": -0.9}], "agreement": {"margin": 0.05, "all methods": {"on_each_member's_sign": {"agree": 3, "disagree": 0}, "on_each_pair's_order": {"agree": 3, "disagree": 0}}, "RPA against RPA+rSE": {"on_each_member's_sign": {"agree": 3, "disagree": 0}, "on_each_pair's_order": {"agree": 3, "disagree": 0}, "mean_difference": 0.22, "mean_absolute_difference_as_percent_of_the_mean_size": 20.3, "mean_absolute_difference_in_changes_between_members_as_percent_of_their_mean_size": 11.9}, "r²SCAN+rVV10 against RPA+rSE": {"on_each_member's_sign": {"agree": 3, "disagree": 0}, "on_each_pair's_order": {"agree": 3, "disagree": 0}, "mean_difference": -0.08, "mean_absolute_difference_as_percent_of_the_mean_size": 7.4, "mean_absolute_difference_in_changes_between_members_as_percent_of_their_mean_size": 3.4}, "rev-vdW-DF2 against RPA+rSE": {"on_each_member's_sign": {"agree": 3, "disagree": 0}, "on_each_pair's_order": {"agree": 3, "disagree": 0}, "mean_difference": 0.177, "mean_absolute_difference_as_percent_of_the_mean_size": 16.9, "mean_absolute_difference_in_changes_between_members_as_percent_of_their_mean_size": 20.5}, "RPBE-D3 against RPA+rSE": {"on_each_member's_sign": {"agree": 3, "disagree": 0}, "on_each_pair's_order": {"agree": 3, "disagree": 0}, "mean_difference": 0.0367, "mean_absolute_difference_as_percent_of_the_mean_size": 12.6, "mean_absolute_difference_in_changes_between_members_as_percent_of_their_mean_size": 21.0}, "HSE06-D3 against RPA+rSE": {"on_each_member's_sign": {"agree": 3, "disagree": 0}, "on_each_pair's_order": {"agree": 3, "disagree": 0}, "mean_difference": -0.18, "mean_absolute_difference_as_percent_of_the_mean_size": 16.6, "mean_absolute_difference_in_changes_between_members_as_percent_of_their_mean_size": 6.8}, "ωB97M-V against RPA+rSE": {"on_each_member's_sign": {"agree": 3, "disagree": 0}, "on_each_pair's_order": {"agree": 3, "disagree": 0}, "mean_difference": -0.0833, "mean_absolute_difference_as_percent_of_the_mean_size": 7.7, "mean_absolute_difference_in_changes_between_members_as_percent_of_their_mean_size": 1.7}}}]}